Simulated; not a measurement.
{"series": "Si at the Σ5 (310)[001] symmetric tilt boundary of fcc metals", "what_changes": "the host", "about": "These values are gathered from the members' own records, and the series may have further members that aren't given here. A pair of members is compared in the methods that have both. The methods disagree on it if two put it in opposite orders, each by more than any stated margin, and it's otherwise too close to tell if one is within that margin. Signs are counted likewise. A percentage is null where the mean size is within the margin. Agreement between methods doesn't show that they're right.", "quantities": [{"quantity": "segregation energy, in eV: the guest's lowest form at the boundary less its lowest in the bulk, so negative where it's bound", "methods_and_checks": ["r²SCAN relaxations, from a learned potential's search, with the other methods as single points on those structures, scaled to their own lattices. They're at 0 K, with one guest in a small periodic cell. In our tests on 14 cases in metals, twice the area moved the lowest segregation energy by 0.04 eV on average (6% of the mean size, and at most 0.20 eV), and the change in the work of separation by 0.05 eV on average (5% of the mean size, and at most 0.39 eV). Harder searches on other potentials found a form over 0.05 eV lower, in the bulk or at the boundary, in none of 40 random cases, and on the faces in 1 of 40. This sort missed its lab check, of segregation energies in metals. Differences between guests' enthalpies in one metal were off by 0.43 eV, or 139% of their measured size. The median of three of our higher-energy boundaries stood for a polycrystal. Ours is the lowest site's energy at 0 K, while a measurement is made hot, and averages over many sites."], "members": [{"member": "Al", "r²SCAN": -0.29, "PBEsol": -0.21, "RPBE": -0.21}, {"member": "Cu", "r²SCAN": -0.35, "PBEsol": -0.34, "RPBE": -0.31}, {"member": "Rh", "r²SCAN": -0.68, "PBEsol": -0.7, "RPBE": -0.66}, {"member": "Ir", "r²SCAN": -0.91, "PBEsol": -0.86, "RPBE": -0.89}], "agreement": {"margin": 0.05, "all methods": {"on_each_member's_sign": {"agree": 4, "disagree": 0}, "on_each_pair's_order": {"agree": 6, "disagree": 0}}, "PBEsol against r²SCAN": {"on_each_member's_sign": {"agree": 4, "disagree": 0}, "on_each_pair's_order": {"agree": 6, "disagree": 0}, "mean_difference": 0.03, "mean_absolute_difference_as_percent_of_the_mean_size": 7.2, "mean_absolute_difference_in_changes_between_members_as_percent_of_their_mean_size": 15.5}, "RPBE against r²SCAN": {"on_each_member's_sign": {"agree": 4, "disagree": 0}, "on_each_pair's_order": {"agree": 6, "disagree": 0}, "mean_difference": 0.04, "mean_absolute_difference_as_percent_of_the_mean_size": 7.2, "mean_absolute_difference_in_changes_between_members_as_percent_of_their_mean_size": 9.1}}}, {"quantity": "change in the ideal work of separation, in eV for each guest, when the boundary is parted into two free faces, with the guest in its lowest form on or just under either face", "methods_and_checks": ["r²SCAN relaxations, from a learned potential's search, with the other methods as single points on those structures, scaled to their own lattices. They're at 0 K, with one guest in a small periodic cell. In our tests on 14 cases in metals, twice the area moved the lowest segregation energy by 0.04 eV on average (6% of the mean size, and at most 0.20 eV), and the change in the work of separation by 0.05 eV on average (5% of the mean size, and at most 0.39 eV). Harder searches on other potentials found a form over 0.05 eV lower, in the bulk or at the boundary, in none of 40 random cases, and on the faces in 1 of 40. This sort passed its lab check, of the sign of a guest's effect on cohesion in metals. Most of those measurements are loose, and the size of the change is unchecked."], "members": [{"member": "Al", "r²SCAN": -0.25, "PBEsol": -0.17, "RPBE": -0.24}, {"member": "Cu", "r²SCAN": -0.12, "PBEsol": -0.05, "RPBE": 0.01}, {"member": "Rh", "r²SCAN": -0.45, "PBEsol": -0.45, "RPBE": -0.32}, {"member": "Ir", "r²SCAN": -1.16, "PBEsol": -1.23, "RPBE": -0.98}], "agreement": {"margin": 0.05, "all methods": {"on_each_member's_sign": {"agree": 3, "disagree": 0, "too_close_to_tell": 1}, "on_each_pair's_order": {"agree": 6, "disagree": 0}}, "PBEsol against r²SCAN": {"on_each_member's_sign": {"agree": 3, "disagree": 0, "too_close_to_tell": 1}, "on_each_pair's_order": {"agree": 6, "disagree": 0}, "mean_difference": 0.02, "mean_absolute_difference_as_percent_of_the_mean_size": 11.1, "mean_absolute_difference_in_changes_between_members_as_percent_of_their_mean_size": 15.7}, "RPBE against r²SCAN": {"on_each_member's_sign": {"agree": 3, "disagree": 0, "too_close_to_tell": 1}, "on_each_pair's_order": {"agree": 6, "disagree": 0}, "mean_difference": 0.112, "mean_absolute_difference_as_percent_of_the_mean_size": 22.7, "mean_absolute_difference_in_changes_between_members_as_percent_of_their_mean_size": 15.4}}}]}